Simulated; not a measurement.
{"series": "W at the Σ9 (221)[1-10] symmetric tilt boundary of fcc metals", "what_changes": "the host", "about": "These values are gathered from the members' own records, and the series may have further members that aren't given here. A pair of members is compared in the methods that have both. The methods disagree on it if two put it in opposite orders, each by more than any stated margin, and it's otherwise too close to tell if one is within that margin. Signs are counted likewise. A percentage is null where the mean size is within the margin. Agreement between methods doesn't show that they're right.", "quantities": [{"quantity": "segregation energy, in eV: the guest's lowest form at the boundary less its lowest in the bulk, so negative where it's bound", "methods_and_checks": [{"for": ["Ni"], "about": "In our tests on 14 cases in metals, twice the area moved the lowest segregation energy by 0.04 eV on average (6% of the mean size, and at most 0.20 eV), and the change in the work of separation by 0.05 eV on average (5% of the mean size, and at most 0.39 eV). Harder searches on other potentials found a form over 0.05 eV lower, in the bulk or at the boundary, in none of 40 random cases, and on the faces in 1 of 40. This sort missed its lab check, of segregation energies in metals. Differences between guests' enthalpies in one metal were off by 0.43 eV, or 139% of their measured size. The median of three of our higher-energy boundaries stood for a polycrystal. Ours is the lowest site's energy at 0 K, while a measurement is made hot, and averages over many sites."}, {"for": ["Cu", "Rh", "Ir"], "about": "r²SCAN relaxations, from a learned potential's search, with the other methods as single points on those structures, scaled to their own lattices. They're at 0 K, with one guest in a small periodic cell. In our tests on 14 cases in metals, twice the area moved the lowest segregation energy by 0.04 eV on average (6% of the mean size, and at most 0.20 eV), and the change in the work of separation by 0.05 eV on average (5% of the mean size, and at most 0.39 eV). Harder searches on other potentials found a form over 0.05 eV lower, in the bulk or at the boundary, in none of 40 random cases, and on the faces in 1 of 40. This sort missed its lab check, of segregation energies in metals. Differences between guests' enthalpies in one metal were off by 0.43 eV, or 139% of their measured size. The median of three of our higher-energy boundaries stood for a polycrystal. Ours is the lowest site's energy at 0 K, while a measurement is made hot, and averages over many sites."}], "members": [{"member": "Ni"}, {"member": "Cu", "r²SCAN": -0.18, "PBEsol": -0.19, "RPBE": -0.14}, {"member": "Rh", "r²SCAN": -0.17, "PBEsol": -0.17, "RPBE": -0.15}, {"member": "Ir", "r²SCAN": -0.2, "PBEsol": -0.2, "RPBE": -0.19}]}, {"quantity": "change in the ideal work of separation, in eV for each guest, when the boundary is parted into two free faces, with the guest in its lowest form on or just under either face", "methods_and_checks": ["r²SCAN relaxations, from a learned potential's search, with the other methods as single points on those structures, scaled to their own lattices. They're at 0 K, with one guest in a small periodic cell. In our tests on 14 cases in metals, twice the area moved the lowest segregation energy by 0.04 eV on average (6% of the mean size, and at most 0.20 eV), and the change in the work of separation by 0.05 eV on average (5% of the mean size, and at most 0.39 eV). Harder searches on other potentials found a form over 0.05 eV lower, in the bulk or at the boundary, in none of 40 random cases, and on the faces in 1 of 40. This sort passed its lab check, of the sign of a guest's effect on cohesion in metals. Most of those measurements are loose, and the size of the change is unchecked."], "members": [{"member": "Cu", "r²SCAN": -0.02, "PBEsol": 0.0, "RPBE": -0.02}, {"member": "Rh", "note": "In r²SCAN, on the faces, the cell without the guest is magnetic, which may be an artefact.", "r²SCAN": -0.2, "PBEsol": -0.22, "RPBE": -0.21}, {"member": "Ir", "r²SCAN": -0.21, "PBEsol": -0.19, "RPBE": -0.19}], "agreement": {"margin": 0.05, "all methods": {"on_each_member's_sign": {"agree": 2, "disagree": 0, "too_close_to_tell": 1}, "on_each_pair's_order": {"agree": 2, "disagree": 0, "too_close_to_tell": 1}}, "PBEsol against r²SCAN": {"on_each_member's_sign": {"agree": 2, "disagree": 0, "too_close_to_tell": 1}, "on_each_pair's_order": {"agree": 2, "disagree": 0, "too_close_to_tell": 1}, "mean_difference": 0.00667, "mean_absolute_difference_as_percent_of_the_mean_size": 14.0, "mean_absolute_difference_in_changes_between_members_as_percent_of_their_mean_size": 21.1}, "RPBE against r²SCAN": {"on_each_member's_sign": {"agree": 2, "disagree": 0, "too_close_to_tell": 1}, "on_each_pair's_order": {"agree": 2, "disagree": 0, "too_close_to_tell": 1}, "mean_difference": 0.00333, "mean_absolute_difference_as_percent_of_the_mean_size": 7.0, "mean_absolute_difference_in_changes_between_members_as_percent_of_their_mean_size": 15.8}}}]}